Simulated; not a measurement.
{"material": "R-3 Ba₂BiSbO₆(10-11) on F-43m AlP(110)", "family": "junctions of semiconductors and insulators", "design": {"substrate": "AlP", "film": "Ba2BiSbO6", "fit": 1}, "method": "One abrupt interface between two stoichiometric slabs in vacuum, at 0 K, with the film strained to the substrate. Indices are on the axes of each space group's standard setting. Each crystal was relaxed beforehand in r²SCAN+rVV10 in VASP. The learned potential PET-MAD ranked its faces and endings, and with D3 chose the arrangement, and but for magnetic metals and some other magnets set the film's thinning and inner displacements and each slab's far face, which DFT holds as they are. r²SCAN+rVV10 in our DFT code (PAW, 480 eV, dipole correction) relaxed up to 6 Å on each side of the interface, and the same atoms of each slab alone, for up to three pairs of endings. The values are those of the pair with the highest work of separation less the cost of its two cuts, which is the potential's less what the bare slabs gain in DFT. Band edges are those of the unstrained bulk crystals in HSE06, plus any spin–orbit shift, lined up by the atoms' potentials in each slab's middle, and followed to the interface along any field there. The spin–orbit shifts of Ba₂BiSbO₆ are HSE06's own, on that build. They're how far the whole zone's edges move, against the mean potential, when the coupling is turned on.", "check_against_measurements": {"summary": "The valence offsets were compared with published measurements on 103 pairs, whatever face was measured, and the conduction offsets on 40, many of them derived from measured gaps. They were 0.91 and 0.93 eV off (root mean square). Half of the valence offsets were within 0.38 eV, but 19 missed by over 1 eV, and the worst by 3.9 eV. Sorted afterwards, those with a face that is said to be made neutral by a partly filled plane, or with a warning of a field, did no better than predicting no change, and those with a gap of over 6 eV were about 1.2 eV off. The work and the dipole are unchecked. About a fifth of the library was added after this comparison: most of its magnets, ordered alloys and semimetals, every crystal of over 24 atoms, and those with Pr, Nd or a noble gas.", "properties": {"valence offset": {"bar": "missed, with a mean error in a change of 0.92 eV, against a bar of 0.35 and 1.76 for predicting no change", "least_change_taken_as_resolved": "0.95 eV"}, "conduction offset": {"bar": "missed, with a mean error in a change of 0.70 eV, against a bar of 0.35 and 1.42 for predicting no change", "least_change_taken_as_resolved": "0.95 eV"}}}, "known_limit": "Our DFT code often warns that a k-mesh, which is shifted off Γ, lacks the crystal's symmetry. For 107 bulk crystals with that warning, the HSE06 gaps were within 0.1 eV of VASP's. Its effect on the slabs is untested.", "warnings": ["Nothing tests how far the two crystals would react in time, or whether this interface could be grown. Other faces, endings or oxygen contents can give very different values."], "caution": "Some of these results are doubtful; see the notes after them.", "substrate": {"formula": "AlP", "space_group": "F-43m", "lattice_lengths_A": [5.464, 5.464, 5.464], "face": "(110)", "cells_in_the_ending": 1, "outer_planes_before_relaxing": "AlP, AlP at 1.9 Å", "on_the_relaxed_bare_face": "each element's outermost atom lies at a depth of 0.0 Å for P and 0.6 Å for Al", "hse06_gap_eV": 2.27, "r2scan_rvv10_gap_without_spin_orbit_coupling_eV": 1.86, "spin_orbit_coupling_included": false, "bare_ionisation_energy_eV": 6.28, "bare_electron_affinity_eV": 4.02}, "film": {"formula": "Ba2BiSbO6", "space_group": "R-3", "lattice_lengths_A": [6.066, 6.066, 14.669], "face": "(10-11)", "cells_in_the_ending": 2, "outer_planes_before_relaxing": "Bi, Ba₂O₄ at 1.2 Å, O₂ at 1.6 Å, Sb₂ at 2.5 Å", "on_the_relaxed_bare_face": "each element's outermost atom lies at a depth of 0.0 Å for Bi, 0.8 Å for O, 0.9 Å for Ba and 2.1 Å for Sb", "note": "The lattice lengths are the unstrained crystal's, and the bare levels the strained film's.", "hse06_gap_eV": 2.59, "r2scan_rvv10_gap_without_spin_orbit_coupling_eV": 2.34, "spin_orbit_coupling_included": true, "bare_ionisation_energy_eV": 4.0, "bare_electron_affinity_eV": 1.4}, "fit": "4 cells of Ba₂BiSbO₆(10-11) on 6 of AlP(110), with [1-321] along [001], in 126.6 Å² and 280 atoms; the film is strained by +4.3% and −3.7% in the plane and −0.3% along its normal", "values": {"valence_offset_eV": 0.34, "conduction_offset_eV": 0.67, "work_of_separation_J_per_m2": 0.8, "shortest_distance_across_A": 1.75, "interface_dipole_eV": -1.95, "alignment": "staggered (type II), with the lower conduction edge in AlP and the higher valence edge in Ba₂BiSbO₆"}, "standard_errors": {}, "definitions": {"valence_offset_eV": "The film's valence edge less the substrate's.", "conduction_offset_eV": "The film's conduction edge less the substrate's.", "work_of_separation_J_per_m2": "The energy to part the interface into two relaxed slabs, with the film still strained.", "shortest_distance_across_A": "The shortest distance between an atom of the substrate and one of the film.", "interface_dipole_eV": "How far joining raises the film's levels against the substrate's, from where a common vacuum level puts them."}, "search": ["the learned potential PET-MAD, with D3's dispersion, relaxed 32 placings, and has a work of separation of 0.79 J/m² for this one", "AlP ends, before relaxing and in one cell of its face, in AlP, AlP at 1.9 Å", "Ba₂BiSbO₆(10-11) is made neutral by a partly filled outer plane, and ends, before relaxing and in 2 cells of its face, in Bi, Ba₂O₄ at 1.2 Å, O₂ at 1.6 Å, Sb₂ at 2.5 Å"], "other_endings": [], "bonding": "shortest distance across 1.75 Å (O–Al, the film's atom first); contacts within 1.17 times their covalent radii and 0.7 Å of both atoms' shortest: O–Al 1.6 per nm² at 1.75–1.76 Å, Ba–P 4.7 per nm² at 3.11–3.67 Å, Ba–Al 0.8 per nm² at 3.64 Å", "structure": {"cell_A": [[0.0, 10.927, 0.0], [-11.59, 0.0, 0.0], [0.0, 0.0, 51.84]], "symbols": "Al P Al P Al P Al P Al P Al P Al P Al P Al P Al P Al P Al P Al P Al P Al P Al P Al P Al P Al P Al P Al P Al P Al P Al P Al P Al P Al P Al P Al P Al P Al P Al P Al P Al P Al P Al P Al P Al P Al P Al P Al P Al P Al P Al P Al P Al P Al P Al P Al P Al P Al P Al P Al P Al P Al P Al P Al P Al P Al P Al P Bi O O Ba Ba O O O O Sb Sb O O O O Ba Ba O O Bi Bi O O Ba Ba O O O O Sb Sb O O O O Ba Ba O O Bi Bi O O Ba Ba O O O O Sb Sb O O O O Ba Ba O O Bi Bi O O Ba Ba O O O O Sb Sb O O O O Ba Ba O O Bi Bi O O Ba Ba O O O O Sb Sb O O O O Ba Ba O O Bi Bi O O Ba Ba O O O O Sb Sb O O O O Ba Ba O O Bi Bi O O Ba Ba O O O O Sb Sb O O O O Ba Ba O O Bi Bi O O Ba Ba O O O O Sb Sb O O O O Ba Ba O O Bi", "substrate_atoms": 120, "positions_from_the_learned_potential_A": [[-5.8, 2.33, 7.21], [-7.73, 1.22, 6.6], [-7.73, 0.0, 8.63], [-5.8, 4.1, 8.72], [-5.79, 2.72, 10.66], [-7.73, 1.34, 10.62], [-7.73, 0.0, 12.57], [-5.8, 4.1, 12.57], [-5.8, 2.73, 14.5], [-7.73, 1.37, 14.5], [-7.73, 0.0, 16.43], [-5.8, 4.1, 16.43], [-5.8, 2.73, 18.36], [-7.73, 1.37, 18.36], [-7.74, 0.04, 20.38], [-5.81, 4.06, 20.3], [-5.88, 2.67, 22.22], [-7.75, 1.26, 22.47], [-7.77, 10.52, 24.48], [-5.8, 4.1, 24.12], [-5.8, 7.79, 7.21], [-7.73, 6.69, 6.6], [-7.73, 5.47, 8.63], [-5.8, 9.56, 8.72], [-5.79, 8.18, 10.66], [-7.73, 6.81, 10.62], [-7.73, 5.46, 12.57], [-5.8, 9.56, 12.57], [-5.8, 8.2, 14.5], [-7.73, 6.83, 14.5], [-7.73, 5.46, 16.43], [-5.8, 9.56, 16.43], [-5.8, 8.2, 18.36], [-7.73, 6.83, 18.36], [-7.73, 5.43, 20.23], [-5.8, 9.59, 20.28], [-5.79, 8.24, 22.21], [-7.74, 6.92, 22.08], [-7.73, 5.21, 23.58], [-5.72, 9.42, 24.21], [-1.94, 2.33, 7.21], [-3.87, 1.22, 6.6], [-3.86, 0.0, 8.63], [-1.93, 4.1, 8.72], [-1.93, 2.72, 10.66], [-3.86, 1.34, 10.62], [-3.86, 0.0, 12.57], [-1.93, 4.1, 12.57], [-1.93, 2.73, 14.5], [-3.86, 1.37, 14.5], [-3.86, 0.0, 16.43], [-1.93, 4.1, 16.43], [-1.93, 2.73, 18.36], [-3.86, 1.37, 18.36], [-3.84, 10.93, 20.26], [-1.93, 4.1, 20.27], [-1.89, 2.79, 22.23], [-3.84, 1.43, 22.18], [-3.82, 10.48, 23.53], [-1.88, 4.04, 24.21], [-1.94, 7.79, 7.21], [-3.87, 6.69, 6.6], [-3.86, 5.47, 8.63], [-1.93, 9.56, 8.72], [-1.93, 8.18, 10.66], [-3.86, 6.81, 10.62], [-3.86, 5.46, 12.57], [-1.93, 9.56, 12.57], [-1.93, 8.2, 14.5], [-3.86, 6.83, 14.5], [-3.86, 5.46, 16.43], [-1.93, 9.56, 16.43], [-1.93, 8.2, 18.36], [-3.86, 6.83, 18.36], [-3.87, 5.44, 20.25], [-1.91, 9.54, 20.3], [-1.88, 8.15, 22.25], [-3.87, 6.86, 22.15], [-3.8, 5.16, 23.69], [-1.96, 9.4, 24.27], [-9.66, 2.33, 7.21], [-0.0, 1.22, 6.6], [-0.0, 0.0, 8.63], [-9.66, 4.1, 8.72], [-9.66, 2.72, 10.66], [-11.59, 1.34, 10.62], [0.0, 0.0, 12.57], [-9.66, 4.1, 12.57], [-9.66, 2.73, 14.5], [0.0, 1.37, 14.5], [0.0, 0.0, 16.43], [-9.66, 4.1, 16.43], [-9.66, 2.73, 18.36], [0.0, 1.37, 18.36], [-11.59, 0.01, 20.25], [-9.66, 4.07, 20.32], [-9.6, 2.74, 22.29], [-11.58, 1.41, 22.2], [-0.08, 10.48, 23.56], [-9.6, 4.11, 24.24], [-9.66, 7.79, 7.21], [-0.0, 6.69, 6.6], [-0.0, 5.47, 8.63], [-9.66, 9.56, 8.72], [-9.66, 8.18, 10.66], [-11.59, 6.81, 10.62], [0.0, 5.46, 12.57], [-9.66, 9.56, 12.57], [-9.66, 8.2, 14.5], [0.0, 6.83, 14.5], [0.0, 5.46, 16.43], [-9.66, 9.56, 16.43], [-9.66, 8.2, 18.36], [0.0, 6.83, 18.36], [-11.59, 5.47, 20.36], [-9.67, 9.57, 20.25], [-9.77, 8.14, 22.13], [-0.02, 6.71, 22.4], [-11.53, 5.49, 24.64], [-9.75, 9.37, 24.05], [-1.78, 3.64, 45.24], [-1.53, 1.74, 44.45], [-10.11, 6.78, 44.42], [-10.35, 1.21, 44.3], [-1.68, 7.59, 44.18], [-0.27, 9.99, 44.03], [-9.29, 3.91, 44.1], [-8.89, 10.06, 44.02], [-0.58, 4.74, 43.96], [-1.66, 10.89, 43.04], [-10.37, 5.44, 43.09], [-0.24, 0.93, 42.03], [-8.75, 6.1, 42.12], [-8.75, 1.08, 42.02], [-11.53, 6.65, 41.98], [-10.36, 9.1, 41.94], [-1.73, 3.63, 41.71], [-1.72, 9.39, 41.69], [-10.57, 4.0, 41.71], [-10.4, 1.82, 40.58], [-1.68, 7.28, 40.58], [-10.33, 10.67, 39.46], [-1.63, 5.2, 39.46], [-1.66, 10.93, 39.37], [-10.36, 5.46, 39.37], [-9.25, 8.02, 39.3], [-0.55, 2.55, 39.3], [-0.38, 8.39, 39.02], [-9.08, 2.93, 39.02], [-10.39, 9.15, 38.11], [-1.7, 3.68, 38.11], [-8.8, 9.9, 37.21], [-0.11, 4.44, 37.21], [-11.53, 10.28, 36.93], [-8.63, 4.82, 36.93], [-1.73, 7.37, 36.86], [-10.42, 1.91, 36.86], [-10.45, 7.63, 36.77], [-1.75, 2.16, 36.77], [-1.71, 0.05, 35.65], [-10.4, 5.52, 35.65], [-1.67, 8.87, 34.53], [-10.36, 3.4, 34.53], [-10.39, 9.13, 34.43], [-1.7, 3.66, 34.43], [-0.59, 6.22, 34.36], [-9.28, 0.75, 34.36], [-9.11, 6.59, 34.09], [-0.42, 1.13, 34.09], [-1.73, 7.35, 33.18], [-10.42, 1.88, 33.18], [-0.14, 8.1, 32.28], [-8.83, 2.64, 32.28], [-8.67, 8.48, 32.0], [-11.56, 3.02, 32.0], [-10.45, 5.57, 31.93], [-1.76, 0.11, 31.93], [-1.79, 5.83, 31.84], [-10.48, 0.36, 31.84], [-10.39, 9.23, 30.63], [-1.74, 3.76, 30.77], [-10.56, 7.28, 29.09], [-1.64, 1.75, 29.49], [-1.72, 7.42, 29.49], [-10.42, 1.9, 29.61], [-9.36, 4.59, 29.5], [-0.57, 10.11, 29.69], [-0.47, 5.05, 29.15], [-9.08, 10.19, 28.88], [-10.47, 5.49, 28.08], [-1.72, 0.1, 28.32], [-8.9, 6.13, 27.2], [-0.04, 0.72, 27.36], [-11.56, 6.06, 26.32], [-8.77, 1.82, 27.51], [-7.38, 4.1, 27.02], [-10.73, 8.93, 26.99], [-10.79, 3.57, 27.28], [-1.73, 9.35, 27.36], [-10.31, 1.89, 26.11], [-7.57, 3.64, 45.24], [-7.32, 1.74, 44.45], [-4.31, 6.78, 44.42], [-4.56, 1.21, 44.3], [-7.47, 7.59, 44.18], [-6.07, 9.99, 44.03], [-3.5, 3.91, 44.1], [-3.1, 10.06, 44.02], [-6.37, 4.74, 43.96], [-7.45, 10.89, 43.04], [-4.57, 5.44, 43.09], [-6.03, 0.93, 42.03], [-2.95, 6.1, 42.12], [-2.95, 1.08, 42.02], [-5.73, 6.65, 41.98], [-4.57, 9.1, 41.94], [-7.53, 3.63, 41.71], [-7.51, 9.39, 41.69], [-4.78, 4.0, 41.71], [-4.6, 1.82, 40.58], [-7.47, 7.28, 40.58], [-4.53, 10.67, 39.46], [-7.43, 5.2, 39.46], [-7.46, 10.93, 39.37], [-4.56, 5.46, 39.37], [-3.45, 8.02, 39.3], [-6.35, 2.55, 39.3], [-6.18, 8.39, 39.02], [-3.28, 2.93, 39.02], [-4.59, 9.15, 38.11], [-7.49, 3.68, 38.11], [-3.0, 9.9, 37.21], [-5.9, 4.44, 37.21], [-5.74, 10.28, 36.93], [-2.84, 4.82, 36.93], [-7.52, 7.37, 36.86], [-4.62, 1.91, 36.86], [-4.65, 7.63, 36.77], [-7.55, 2.16, 36.77], [-7.51, 0.05, 35.65], [-4.61, 5.52, 35.65], [-7.46, 8.87, 34.53], [-4.57, 3.4, 34.53], [-4.6, 9.13, 34.43], [-7.49, 3.66, 34.43], [-6.38, 6.22, 34.36], [-3.48, 0.75, 34.36], [-3.31, 6.59, 34.09], [-6.21, 1.13, 34.09], [-7.52, 7.35, 33.18], [-4.63, 1.88, 33.18], [-5.94, 8.1, 32.28], [-3.04, 2.64, 32.28], [-2.87, 8.48, 32.0], [-5.77, 3.02, 32.0], [-4.66, 5.57, 31.93], [-7.56, 0.11, 31.93], [-7.58, 5.83, 31.84], [-4.69, 0.36, 31.84], [-4.65, 9.17, 30.69], [-7.55, 3.78, 30.73], [-4.56, 7.15, 29.62], [-7.33, 1.39, 29.68], [-7.55, 7.35, 29.16], [-4.63, 1.9, 29.56], [-3.52, 4.47, 29.61], [-6.31, 9.77, 28.6], [-6.16, 4.78, 29.31], [-3.3, 10.38, 29.37], [-4.6, 5.54, 28.33], [-7.55, 0.26, 28.05], [-3.04, 6.24, 27.45], [-6.06, 1.38, 27.23], [-5.89, 6.44, 27.21], [-2.97, 1.2, 27.16], [-1.85, 3.87, 27.31], [-4.27, 8.67, 27.01], [-4.57, 3.72, 27.2], [-8.07, 10.57, 26.2], [-4.53, 1.99, 25.97]], "relaxed_positions_A": [[-5.8, 2.33, 7.21], [-7.73, 1.22, 6.6], [-7.73, 0.0, 8.63], [-5.8, 4.1, 8.72], [-5.79, 2.72, 10.66], [-7.73, 1.34, 10.62], [-7.73, 0.0, 12.57], [-5.8, 4.1, 12.57], [-5.8, 2.73, 14.5], [-7.73, 1.37, 14.5], [-7.73, 0.0, 16.43], [-5.8, 4.1, 16.43], [-5.8, 2.73, 18.36], [-7.73, 1.37, 18.36], [-7.74, 0.04, 20.39], [-5.81, 4.06, 20.3], [-5.89, 2.69, 22.24], [-7.75, 1.26, 22.49], [-7.79, 10.52, 24.49], [-5.8, 4.11, 24.15], [-5.8, 7.79, 7.21], [-7.73, 6.69, 6.6], [-7.73, 5.47, 8.63], [-5.8, 9.56, 8.72], [-5.79, 8.18, 10.66], [-7.73, 6.81, 10.62], [-7.73, 5.46, 12.57], [-5.8, 9.56, 12.57], [-5.8, 8.2, 14.5], [-7.73, 6.83, 14.5], [-7.73, 5.46, 16.43], [-5.8, 9.56, 16.43], [-5.8, 8.2, 18.36], [-7.73, 6.83, 18.36], [-7.73, 5.44, 20.24], [-5.8, 9.59, 20.28], [-5.79, 8.24, 22.23], [-7.74, 6.92, 22.1], [-7.73, 5.26, 23.65], [-5.73, 9.42, 24.24], [-1.94, 2.33, 7.21], [-3.87, 1.22, 6.6], [-3.86, 0.0, 8.63], [-1.93, 4.1, 8.72], [-1.93, 2.72, 10.66], [-3.86, 1.34, 10.62], [-3.86, 0.0, 12.57], [-1.93, 4.1, 12.57], [-1.93, 2.73, 14.5], [-3.86, 1.37, 14.5], [-3.86, 0.0, 16.43], [-1.93, 4.1, 16.43], [-1.93, 2.73, 18.36], [-3.86, 1.37, 18.36], [-3.85, 10.93, 20.26], [-1.93, 4.1, 20.28], [-1.9, 2.8, 22.25], [-3.85, 1.44, 22.18], [-3.84, 10.53, 23.58], [-1.88, 4.04, 24.24], [-1.94, 7.79, 7.21], [-3.87, 6.69, 6.6], [-3.86, 5.47, 8.63], [-1.93, 9.56, 8.72], [-1.93, 8.18, 10.66], [-3.86, 6.81, 10.62], [-3.86, 5.46, 12.57], [-1.93, 9.56, 12.57], [-1.93, 8.2, 14.5], [-3.86, 6.83, 14.5], [-3.86, 5.46, 16.43], [-1.93, 9.56, 16.43], [-1.93, 8.2, 18.36], [-3.86, 6.83, 18.36], [-3.87, 5.44, 20.27], [-1.92, 9.54, 20.31], [-1.87, 8.16, 22.28], [-3.86, 6.86, 22.18], [-3.8, 5.19, 23.78], [-1.96, 9.42, 24.28], [-9.66, 2.33, 7.21], [-0.0, 1.22, 6.6], [-0.0, 0.0, 8.63], [-9.66, 4.1, 8.72], [-9.66, 2.72, 10.66], [-11.59, 1.34, 10.62], [0.0, 0.0, 12.57], [-9.66, 4.1, 12.57], [-9.66, 2.73, 14.5], [0.0, 1.37, 14.5], [0.0, 0.0, 16.43], [-9.66, 4.1, 16.43], [-9.66, 2.73, 18.36], [0.0, 1.37, 18.36], [-11.59, 0.01, 20.26], [-9.66, 4.07, 20.32], [-9.59, 2.76, 22.31], [-11.58, 1.43, 22.2], [-0.07, 10.53, 23.6], [-9.6, 4.12, 24.26], [-9.66, 7.79, 7.21], [-0.0, 6.69, 6.6], [-0.0, 5.47, 8.63], [-9.66, 9.56, 8.72], [-9.66, 8.18, 10.66], [-11.59, 6.81, 10.62], [0.0, 5.46, 12.57], [-9.66, 9.56, 12.57], [-9.66, 8.2, 14.5], [0.0, 6.83, 14.5], [0.0, 5.46, 16.43], [-9.66, 9.56, 16.43], [-9.66, 8.2, 18.36], [0.0, 6.83, 18.36], [-11.59, 5.47, 20.37], [-9.66, 9.57, 20.26], [-9.78, 8.14, 22.14], [-0.02, 6.7, 22.42], [-11.52, 5.5, 24.68], [-9.77, 9.36, 24.07], [-1.78, 3.64, 45.24], [-1.53, 1.73, 44.45], [-10.11, 6.78, 44.42], [-10.35, 1.2, 44.3], [-1.68, 7.59, 44.18], [-0.27, 9.98, 44.03], [-9.29, 3.91, 44.1], [-8.89, 10.06, 44.02], [-0.58, 4.74, 43.96], [-1.66, 10.89, 43.04], [-10.37, 5.43, 43.09], [-0.24, 0.92, 42.03], [-8.75, 6.1, 42.12], [-8.75, 1.08, 42.02], [-11.53, 6.64, 41.98], [-10.36, 9.1, 41.94], [-1.73, 3.63, 41.71], [-1.71, 9.39, 41.69], [-10.57, 4.0, 41.71], [-10.4, 1.82, 40.58], [-1.68, 7.27, 40.58], [-10.33, 10.66, 39.46], [-1.63, 5.2, 39.46], [-1.66, 10.92, 39.37], [-10.36, 5.46, 39.37], [-9.25, 8.01, 39.3], [-0.55, 2.55, 39.3], [-0.38, 8.39, 39.02], [-9.07, 2.92, 39.02], [-10.39, 9.14, 38.12], [-1.69, 3.68, 38.12], [-8.8, 9.9, 37.21], [-0.11, 4.44, 37.21], [-11.53, 10.27, 36.94], [-8.63, 4.81, 36.94], [-1.73, 7.36, 36.87], [-10.42, 1.9, 36.87], [-10.45, 7.62, 36.77], [-1.75, 2.16, 36.77], [-1.71, 0.05, 35.65], [-10.4, 5.51, 35.65], [-1.67, 8.86, 34.53], [-10.36, 3.4, 34.53], [-10.39, 9.12, 34.44], [-1.7, 3.66, 34.44], [-0.59, 6.21, 34.37], [-9.28, 0.75, 34.37], [-9.11, 6.59, 34.09], [-0.42, 1.12, 34.09], [-1.73, 7.34, 33.18], [-10.42, 1.88, 33.18], [-0.14, 8.1, 32.28], [-8.83, 2.64, 32.28], [-8.67, 8.47, 32.0], [-11.56, 3.01, 32.0], [-10.45, 5.56, 31.93], [-1.76, 0.1, 31.93], [-1.79, 5.82, 31.84], [-10.48, 0.36, 31.84], [-10.38, 9.23, 30.64], [-1.74, 3.76, 30.79], [-10.54, 7.27, 29.09], [-1.65, 1.74, 29.5], [-1.71, 7.39, 29.47], [-10.43, 1.9, 29.61], [-9.33, 4.59, 29.49], [-0.53, 10.13, 29.69], [-0.45, 5.03, 29.16], [-9.08, 10.19, 28.9], [-10.46, 5.48, 28.08], [-1.73, 0.09, 28.34], [-8.89, 6.12, 27.19], [-0.09, 0.75, 27.36], [-11.55, 6.08, 26.34], [-8.78, 1.81, 27.53], [-7.39, 4.06, 27.07], [-10.73, 8.94, 27.01], [-10.76, 3.58, 27.26], [-1.72, 9.34, 27.39], [-10.3, 1.88, 26.11], [-7.57, 3.64, 45.24], [-7.32, 1.73, 44.45], [-4.31, 6.78, 44.42], [-4.56, 1.2, 44.3], [-7.47, 7.59, 44.18], [-6.07, 9.98, 44.03], [-3.5, 3.91, 44.1], [-3.1, 10.06, 44.02], [-6.37, 4.74, 43.96], [-7.45, 10.89, 43.04], [-4.57, 5.43, 43.09], [-6.03, 0.92, 42.03], [-2.95, 6.1, 42.12], [-2.95, 1.08, 42.02], [-5.73, 6.64, 41.98], [-4.57, 9.1, 41.94], [-7.53, 3.63, 41.71], [-7.51, 9.39, 41.69], [-4.78, 4.0, 41.71], [-4.6, 1.82, 40.58], [-7.47, 7.27, 40.58], [-4.53, 10.66, 39.46], [-7.43, 5.2, 39.46], [-7.46, 10.92, 39.37], [-4.56, 5.46, 39.37], [-3.45, 8.01, 39.3], [-6.35, 2.55, 39.3], [-6.18, 8.39, 39.02], [-3.28, 2.92, 39.02], [-4.59, 9.14, 38.12], [-7.49, 3.68, 38.12], [-3.0, 9.9, 37.21], [-5.9, 4.44, 37.21], [-5.73, 10.27, 36.94], [-2.84, 4.81, 36.94], [-7.52, 7.36, 36.87], [-4.62, 1.9, 36.87], [-4.65, 7.62, 36.77], [-7.55, 2.16, 36.77], [-7.51, 0.05, 35.65], [-4.61, 5.51, 35.65], [-7.46, 8.86, 34.53], [-4.57, 3.4, 34.53], [-4.6, 9.12, 34.44], [-7.49, 3.66, 34.44], [-6.38, 6.21, 34.37], [-3.48, 0.75, 34.37], [-3.31, 6.59, 34.09], [-6.21, 1.12, 34.09], [-7.52, 7.34, 33.18], [-4.63, 1.88, 33.18], [-5.93, 8.1, 32.28], [-3.04, 2.64, 32.28], [-2.87, 8.47, 32.0], [-5.77, 3.01, 32.0], [-4.66, 5.56, 31.93], [-7.55, 0.1, 31.93], [-7.58, 5.82, 31.84], [-4.68, 0.36, 31.84], [-4.64, 9.15, 30.71], [-7.54, 3.78, 30.74], [-4.53, 7.16, 29.61], [-7.32, 1.38, 29.68], [-7.54, 7.33, 29.15], [-4.63, 1.88, 29.56], [-3.5, 4.47, 29.62], [-6.32, 9.75, 28.56], [-6.13, 4.78, 29.35], [-3.27, 10.34, 29.42], [-4.59, 5.53, 28.33], [-7.56, 0.25, 28.05], [-3.03, 6.21, 27.43], [-6.08, 1.38, 27.23], [-5.87, 6.42, 27.22], [-3.02, 1.14, 27.2], [-1.83, 3.8, 27.34], [-4.28, 8.69, 27.04], [-4.56, 3.69, 27.22], [-8.1, 10.59, 26.21], [-4.54, 1.98, 25.97]], "largest_force_eV_per_A": 0.033}, "notes_on_the_results": {"warnings": ["Ba₂BiSbO₆'s bare levels, and so the dipole, are those of its partly filled plane, and may be far from a real surface's. So may the line-up, where the crystals hardly bond.", "The joined cell has rearranged, moving an atom of O in Ba₂BiSbO₆ by 1.4 Å, and another search could end elsewhere.", "In the joined cell, through much of the slab of Ba₂BiSbO₆, some distances between neighbours have changed by about 0.3 Å beyond any strain, so it may no longer have the structure that is named.", "The comparison with measurements had no search of the whole zone, and took every spin–orbit shift from r²SCAN, so it doesn't test how the edges of Ba₂BiSbO₆ are found here."]}, "run_times": ["structure search with the learned potential PET-MAD and D3 (280 atoms): 913 s on 16 vCPUs (AMD EPYC).", "r²SCAN+rVV10 potentials and edges of a bulk crystal in our DFT code, 2 runs (2 to 10 atoms): 5 to 12 s each on 16 vCPUs (AMD EPYC).", "HSE06 band edges of a bulk crystal in our DFT code, 2 runs (2 to 10 atoms): 4 to 11 s each on 16 vCPUs (AMD EPYC, Intel Xeon).", "r²SCAN+rVV10 relaxation of a slab in our DFT code, 3 runs (120 to 280 atoms): 51 to 796 s each on 16 vCPUs (AMD EPYC, Intel Xeon).", "r²SCAN+rVV10 single point of a slab in our DFT code, 3 runs (120 to 280 atoms): 24 to 335 s each on 16 vCPUs (AMD EPYC, Intel Xeon).", "HSE06 band edges of AlP, at listed points and over the zone, in our DFT code (2 atoms): 7 s on 16 vCPUs (Intel Xeon).", "HSE06 band edges of Ba₂BiSbO₆, at listed points and over the zone, in our DFT code (10 atoms): 13 s on 16 vCPUs (AMD EPYC).", "HSE06 band edges of Ba₂BiSbO₆ over the zone, without and with spin–orbit coupling, each started from r²SCAN, in our DFT code (10 atoms): 150 s on 16 vCPUs (Intel Xeon)."]}